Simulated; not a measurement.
{"film": "amorphous InGaZnO₄ of low density (5.24 g/cm³)", "defect": "one Cl in place of an O", "method": "Plane-wave PAW DFT in our DFT code, at the one k-point (¼, ¼, ¼) and at the film's own fixed lattice. r²SCAN found the structures, with the middle of a smooth cutoff at 330 eV in the searches and then at 540 eV. HSE06, DD-PBE0 and HISS are single points at those structures, at 510 eV. DD-PBE0 has 1/ε∞ = 0.307 of exact exchange, by the film's calculated ε∞, and HISS is a double range-separated hybrid. An even number of electrons was relaxed without spin, and then tested for a lower magnetic state in r²SCAN, but not in the hybrids. \"HSE06, relaxed\" is no single point, but has each structure converged again in HSE06. At each charge DFT relaxed starting structures about the site. Where a first round of those gave a form of the wanted sort, with an even number of electrons, a learned potential proposed more. The lowest form of that sort was taken, which needn't be the lowest in the cell. Where hops were searched, it then settled, step by step, into any lower minimum that it reaches with its charge kept, either over less than 0.2 eV or, if that minimum is no hop away, by a way no higher than its lowest hop. The film wasn't annealed about it. At +1 it's the ion Cl⁻ at the chosen O's site, or within 2.5 Å of it. At −1, r²SCAN searched for a form that traps two further electrons on metals, of which one lies within 4.2 Å of that site or of the ion. Where there is none, or the level (+1/−1) lies over the conduction edge, it's a shallow donor as far as this search shows, and any such trap is at most metastable. Its starts had the ion at or beside its site, so that form and level are for an ion that has had no time to diffuse away. Parting into a neutral vacancy and a distant ion is often lower, and is estimated apart, where both were calculated. That adds the vacancy's formation energy to that of the added ion that is its cell's lowest in r²SCAN, with no interaction or barrier. Charge 0 wasn't searched, since all three traps of one electron that we tested gave it to the band in a larger cell. A hop moves the defect by over 1.5 Å, or changes which anions are bonded to each other. It keeps its charge all the way, and in r²SCAN has a barrier back of at least 0.15 eV. Ways on which the charge leaves for a band weren't aimed at, and don't count. A move of under 2.5 Å counts only if the ion both loses a metal and gains one. Changing places with an O was hardly searched. A hop may only cross the void that it's in, and leaving that can take several times as much, so the lowest doesn't show how mobile it is. Its hops were aimed at places between the film's atoms. Most leave its own site vacant, though an O may move in. Those by way of a second vacancy, which may be far lower, weren't searched. A hop's barrier is r²SCAN's highest saddle over the start, with no zero-point energy or correction for images. Where it has several, those within 0.1 eV of that one were tested too, and some lower ones, as where its prefactor is large. Its rate adds the waiting time over any of them that lengthens the wait by a quarter or more in some method. An untested one may still be the slowest. A rate is along that one way, and counts no time in any minimum but the start. A hop's end may fall further. A single hop may be undone, so these aren't the activation energies of diffusion. Rates are from harmonic transition-state theory with quantum modes and no thermal expansion, times Skodje and Truhlar's tunnelling factor for a parabolic barrier. A prefactor is one saddle's rate divided by exp(−barrier/kT), so it includes the zero-point energy, which the barrier leaves out. Every method's rate has r²SCAN's prefactor, in which any other mode within 15 cm⁻¹ of zero counts as 15. A hop is a site's lowest of its sort in r²SCAN, even where the defect would sooner ionise. A site has no value where none of that sort was converged, and may have none where its search suggests a lower one, so those that have one needn't be typical. Nor has it one in a method in which the hop is shallow, with a filled level at its start or a counted saddle over the conduction edge or within 0.3 eV of it. Of a site's hops that end with the same sort of bonds among anions, only the lowest counts, and none does where a lower way was left unjoined. Two sites that lead to one form and hop count once. Each quantity is over the sites that have it in all the methods shown, if there are at least four, and a method that lacks over a fifth of its sites isn't shown. Any groups are by the metals about the defect's anion at the start.", "film's_making": "The film is modelled by 8 cubic, periodic and stoichiometric cells of 168 atoms, with no surface and no hydrogen of their own. A learned potential cooled each from a melt, at 10 K/ps from 1,900 to 700 K, in a swollen box that it then released, which left it less dense, with wider voids. r²SCAN relaxed the cells to zero pressure, though a cube keeps a shear stress of about 1 GPa, and aged them: it put a vacancy (neutral, and +2) or a proton at each O, or a hydride beside each metal atom, relaxed, undid that and relaxed again, and kept any form that was over 0.04 eV lower with no O–O or metal–metal bond. A wider search can still find lower ones. A sputtered or ALD film isn't made so, and its structure may differ.", "known_errors": {"hops": "At 14 sites of seven such defects in two compositions, r²SCAN's search was repeated with about twice the starts and paths. Two, of F and Cl in an O's place, found lower starts and hadn't ended. Of the others' 14 lowest barriers, eight stayed within 0.05 eV, and six fell, by 3 to 23%, so a lower hop is often missed. Converged again in cells four times as large, in r²SCAN at the lower cutoff, 13 barriers moved by 0.06 eV (root mean square; 4% of their mean), and one of them by about 20%. Another, which moves 26 atoms, didn't converge there. At the same structures, 94 r²SCAN barriers, none of them O₂'s, differed in VASP by 0.05 eV (root mean square; 4% of their mean), and the oxide ion's by 9%. Against the RPA at the same structures, 131 barriers of F, Cl, N₂ and the oxide ion differed by 8% in r²SCAN, 4% in HSE06, 5% in DD-PBE0 and 14% in HISS (root mean squares, over their mean of 1.3 eV). These defects' prefactors weren't tested, and nor was the harmonic approximation."}, "lab_check": {"hops": "We know of no measured barrier or rate that is surely this defect's, so these values are unchecked."}, "density_g/cm³": 5.24, "sites": "8 in 8 cells, each an O that was chosen at random, apart from its cell's others", "sites_at_which_a_hop_was_found,_by_charge": {"+1": 7}, "the barrier of the lowest hop found at charge +1 (Cl moves to another place), in eV": {"sites": 4, "mean": {"r²SCAN": 1.31, "HSE06": 1.39, "DD-PBE0": 1.44, "HISS": 1.58, "HSE06, relaxed": 1.39}, "standard_deviation": {"r²SCAN": 0.67, "HSE06": 0.81, "DD-PBE0": 0.85, "HISS": 0.98, "HSE06, relaxed": 0.82}, "least": {"r²SCAN": 0.33, "HSE06": 0.24, "DD-PBE0": 0.24, "HISS": 0.23, "HSE06, relaxed": 0.23}, "most": {"r²SCAN": 1.76, "HSE06": 1.98, "DD-PBE0": 2.11, "HISS": 2.45, "HSE06, relaxed": 1.98}, "note": "Those that have it needn't be typical."}, "log10 of the rate per second of the lowest hop found at charge +1 (Cl moves to another place), at 100 °C": {"sites": 4, "mean": {"r²SCAN": -4.8, "HSE06": -5.9, "DD-PBE0": -6.6, "HISS": -8.4, "HSE06, relaxed": -5.9}, "standard_deviation": {"r²SCAN": 9.3, "HSE06": 11.3, "DD-PBE0": 11.8, "HISS": 13.5, "HSE06, relaxed": 11.3}}, "log10 of the rate per second of the lowest hop found at charge +1 (Cl moves to another place), at 250 °C": {"sites": 4, "mean": {"r²SCAN": 0.2, "HSE06": -0.6, "DD-PBE0": -1.1, "HISS": -2.4, "HSE06, relaxed": -0.6}, "standard_deviation": {"r²SCAN": 6.8, "HSE06": 8.2, "DD-PBE0": 8.6, "HISS": 9.8, "HSE06, relaxed": 8.3}}, "log10 of the rate per second of the lowest hop found at charge +1 (Cl moves to another place), at 400 °C": {"sites": 4, "mean": {"r²SCAN": 3.0, "HSE06": 2.4, "DD-PBE0": 2.0, "HISS": 0.9, "HSE06, relaxed": 2.4}, "standard_deviation": {"r²SCAN": 5.4, "HSE06": 6.5, "DD-PBE0": 6.8, "HISS": 7.8, "HSE06, relaxed": 6.5}}}